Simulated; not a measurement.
{"film": "amorphous InGaZnO₄ of low density (5.24 g/cm³)", "defect": "one added Cl", "series": "Added Cl atoms in amorphous InGaZnO₄ of low density (5.24 g/cm³), from site to site", "method": "Plane-wave PAW DFT in our DFT code, at the one k-point (¼, ¼, ¼) and at the film's own fixed lattice. r²SCAN found the structures, with the middle of a smooth cutoff at 330 eV in the searches and then at 540 eV. HSE06, DD-PBE0 and HISS are single points at those structures, at 510 eV. DD-PBE0 has 1/ε∞ = 0.307 of exact exchange, by the film's calculated ε∞, and HISS is a double range-separated hybrid. An even number of electrons was relaxed without spin, and then tested for a lower magnetic state in r²SCAN, but not in the hybrids. \"HSE06, relaxed\" is no single point, but has each structure converged again in HSE06. At each charge DFT relaxed starting structures about the site. Where a first round of those gave a form of the wanted sort, with an even number of electrons, a learned potential proposed more. The lowest form of that sort was taken, which needn't be the lowest in the cell. Where hops were searched, it then settled, step by step, into any lower minimum that it reaches with its charge kept, either over less than 0.2 eV or, if that minimum is no hop away, by a way no higher than its lowest hop. The film wasn't annealed about it. Only the ion Cl⁻ was searched, between the film's atoms or in the place of an O that it pushes out. The first starts lay within about 3.5 Å of the chosen O, and were followed wherever they relaxed to. A hop moves the defect by over 1.5 Å, or changes which anions are bonded to each other. It keeps its charge all the way, and in r²SCAN has a barrier back of at least 0.15 eV. Ways on which the charge leaves for a band weren't aimed at, and don't count. A move of under 2.5 Å counts only if the ion both loses a metal and gains one. Changing places with an O was hardly searched. A hop may only cross the void that it's in, and leaving that can take several times as much, so the lowest doesn't show how mobile it is. A hop's barrier is r²SCAN's highest saddle over the start, with no zero-point energy or correction for images. Where it has several, those within 0.1 eV of that one were tested too, and some lower ones, as where its prefactor is large. Its rate adds the waiting time over any of them that lengthens the wait by a quarter or more in some method. An untested one may still be the slowest. A rate is along that one way, and counts no time in any minimum but the start. A hop's end may fall further. A single hop may be undone, so these aren't the activation energies of diffusion. Climbing-image nudged elastic bands (NEBs) ran towards the likeliest neighbouring minima. A saddle was sought at each hump, and any that converged was relaxed down both sides, until saddles, or NEBs with no hump, joined the two ends, or a few rounds had run. The lowest hops found are given, with each sort of end in turn. Rates are from harmonic transition-state theory with quantum modes and no thermal expansion, times Skodje and Truhlar's tunnelling factor for a parabolic barrier. A prefactor is one saddle's rate divided by exp(−barrier/kT), so it includes the zero-point energy, which the barrier leaves out. Every method's rate has r²SCAN's prefactor, in which any other mode within 15 cm⁻¹ of zero counts as 15. The modes are the whole cell's, at the lower cutoff. Structures and charges are r²SCAN's. A way that was still unjoined after a few rounds of NEBs was dropped, unless those put it under every joined hop, in which case more were run. In, Ga and Zn count as bonded to O, F or N within 2.65, 2.35 and 2.5 Å, and to Cl within 0.35 more. Two anions are bonded within 2.1 Å, or 2.3 with Cl. A metal's count of O leaves out an added O₂. Its bond to O is broken or made if it passes that length by 0.15 Å on both sides.", "film's_making": "The film is modelled by 8 cubic, periodic and stoichiometric cells of 168 atoms, with no surface and no hydrogen of their own. A learned potential cooled each from a melt, at 10 K/ps from 1,900 to 700 K, in a swollen box that it then released, which left it less dense, with wider voids. r²SCAN relaxed the cells to zero pressure, though a cube keeps a shear stress of about 1 GPa, and aged them: it put a vacancy (neutral, and +2) or a proton at each O, or a hydride beside each metal atom, relaxed, undid that and relaxed again, and kept any form that was over 0.04 eV lower with no O–O or metal–metal bond. A wider search can still find lower ones. A sputtered or ALD film isn't made so, and its structure may differ.", "known_errors": "At 14 sites of seven such defects in two compositions, r²SCAN's search was repeated with about twice the starts and paths. Two, of F and Cl in an O's place, found lower starts and hadn't ended. Of the others' 14 lowest barriers, eight stayed within 0.05 eV, and six fell, by 3 to 23%, so a lower hop is often missed. Converged again in cells four times as large, in r²SCAN at the lower cutoff, 13 barriers moved by 0.06 eV (root mean square; 4% of their mean), and one of them by about 20%. Another, which moves 26 atoms, didn't converge there. At the same structures, 94 r²SCAN barriers, none of them O₂'s, differed in VASP by 0.05 eV (root mean square; 4% of their mean), and the oxide ion's by 9%. Against the RPA at the same structures, 131 barriers of F, Cl, N₂ and the oxide ion differed by 8% in r²SCAN, 4% in HSE06, 5% in DD-PBE0 and 14% in HISS (root mean squares, over their mean of 1.3 eV). These defects' prefactors weren't tested, and nor was the harmonic approximation.", "lab_check": "We know of no measured barrier or rate that is surely this defect's, so these values are unchecked.", "cell": {"atoms": "In24 Ga24 Zn24 O96", "side_Å": 13.5, "film's_density_g/cm³": 5.24}, "site": "cell 4, site 124, an O that was chosen at random, apart from its cell's others, though its defect then led to a lower form of the cell", "charges": [{"charge": "−1", "start": {"it_is": "a chloride ion", "its_anions": [{"atom": "Cl", "its_metals_(and_how_many_O_each_has)": "Zn at 2.39 Å (3 O), In at 2.59 Å (4 O), In at 2.73 Å (5 O)", "Bader_charge_e": -0.66}]}, "search": "21 relaxations at neighbouring places, 28 NEBs and 21 saddles, some of which may be the same", "hops": [{"hop": "Cl moves to another place", "its_move_Å": 4.73, "its_metals": {"kept": "none", "lost": "In2Zn", "gained": "In2"}, "saddles_on_the_way": 1, "film's_change": {"furthest_move": "Cl by 4.73 Å", "move_over_0.5_Å": "1 Cl, 1 In and 3 O", "bonds_broken": "1 In–O", "bonds_made": "1 In–O and 1 Zn–O"}, "saddle": {"its_unstable_mode_moves_most": "Cl", "its_anions": [{"atom": "Cl", "its_metals_(and_how_many_O_each_has)": "Zn at 2.66 Å (4 O), In at 2.71 Å (5 O), Zn at 2.73 Å (4 O)", "Bader_charge_e": -0.71}], "atoms_within_3.5_Å_of_the_moving_Cl_xyz": "Cl 0.00 0.00 0.00; Zn -0.94 0.78 2.36; In 1.94 0.30 -1.87; Zn 0.90 -2.53 -0.51; O -2.18 -0.56 1.72; O 0.80 -1.62 -2.22; O 2.13 1.98 -0.29; In -1.29 -1.67 -2.17; O -1.22 -2.86 -0.43; Ga 2.30 1.61 1.46; O 0.92 1.34 2.73; O 0.97 1.81 -2.79", "imaginary_wavenumber_cm⁻¹": 62}, "end": {"it_is": "a chloride ion", "its_anions": [{"atom": "Cl", "its_metals_(and_how_many_O_each_has)": "In at 2.73 Å (4 O), In at 2.83 Å (5 O)", "Bader_charge_e": -0.73}]}, "end_over_the_start_eV": {"r²SCAN": 0.31, "HSE06": 0.48, "DD-PBE0": 0.54, "HISS": 0.68, "HSE06, relaxed": 0.47}, "barrier_eV": {"r²SCAN": 0.91, "HSE06": 1.05, "DD-PBE0": 1.13, "HISS": 1.31, "HSE06, relaxed": 1.05}, "barrier's_range_across_methods": {"eV": 0.4, "percent_of_their_mean": 37}, "repeats": [{"method": "Exact exchange with RPA correlation in our DFT code, on r²SCAN's orbitals, with a screening cutoff of 200 eV and at the same k-point and structures. The program warns of so coarse a mesh, but in one InGaZnO₄ cell a 2×2×2 one moved a level and two barriers of vacancies or H by under 0.01 eV (about 1% of a barrier).", "barrier_eV": 1.05}], "zero-point_change_eV": -0.04, "rates": {"100 °C": {"prefactor_THz": 11.0, "log10_of_the_rate_per_second": {"r²SCAN": 0.8, "HSE06": -1.2, "DD-PBE0": -2.2, "HISS": -4.6, "HSE06, relaxed": -1.1}, "range_in_decades": 5.4}, "250 °C": {"prefactor_THz": 9.4, "log10_of_the_rate_per_second": {"r²SCAN": 4.2, "HSE06": 2.8, "DD-PBE0": 2.1, "HISS": 0.4, "HSE06, relaxed": 2.9}, "range_in_decades": 3.9}, "400 °C": {"prefactor_THz": 8.6, "log10_of_the_rate_per_second": {"r²SCAN": 6.1, "HSE06": 5.1, "DD-PBE0": 4.5, "HISS": 3.1, "HSE06, relaxed": 5.1}, "range_in_decades": 3.0}}}, {"hop": "Cl moves to another place", "its_move_Å": 2.91, "its_metals": {"kept": "InZn", "lost": "In", "gained": "In2"}, "saddles_on_the_way": 1, "film's_change": {"furthest_move": "Cl by 2.91 Å", "move_over_0.5_Å": "1 Cl, 7 O and 4 In", "bonds_broken": "6 In–O and 1 Ga–O", "bonds_made": "4 In–O, 1 Ga–O and 1 Zn–O"}, "saddle": {"its_unstable_mode_moves_most": "Cl", "its_anions": [{"atom": "Cl", "its_metals_(and_how_many_O_each_has)": "In at 2.66 Å (3 O), In at 2.69 Å (4 O), Zn at 2.79 Å (4 O)", "Bader_charge_e": -0.68}], "atoms_within_3.5_Å_of_the_moving_Cl_xyz": "Cl 0.00 0.00 0.00; In 2.61 0.24 -0.46; O 0.40 -2.63 -0.28; In 0.50 -2.07 1.64; Ga 0.36 2.66 0.39; Zn -0.76 -2.09 -1.68; O -1.03 2.21 1.57; O 0.05 2.53 -1.41; O 2.16 1.92 0.66; In 0.24 0.97 -2.94; Zn -2.73 1.45 1.20; O -1.01 -0.79 -3.08; O 2.28 0.61 -2.42", "imaginary_wavenumber_cm⁻¹": 34}, "end": {"it_is": "a chloride ion", "its_anions": [{"atom": "Cl", "its_metals_(and_how_many_O_each_has)": "In at 2.51 Å (3 O), Zn at 2.73 Å (4 O), In at 2.74 Å (5 O), In at 2.86 Å (5 O)", "Bader_charge_e": -0.69}]}, "end_over_the_start_eV": {"r²SCAN": 1.89, "HSE06": 1.87, "DD-PBE0": 1.94, "HISS": 2.09, "HSE06, relaxed": 1.86}, "barrier_eV": {"r²SCAN": 2.11, "HSE06": 2.12, "DD-PBE0": 2.17, "HISS": 2.28}, "barrier's_range_across_methods": {"eV": 0.17, "percent_of_their_mean": 8}, "zero-point_change_eV": -0.01, "rates": {"100 °C": {"prefactor_THz": 33.0, "log10_of_the_rate_per_second": {"r²SCAN": -15.0, "HSE06": -15.1, "DD-PBE0": -15.8, "HISS": -17.3}, "range_in_decades": 2.3}, "250 °C": {"prefactor_THz": 34.0, "log10_of_the_rate_per_second": {"r²SCAN": -6.8, "HSE06": -6.9, "DD-PBE0": -7.4, "HISS": -8.5}, "range_in_decades": 1.6}, "400 °C": {"prefactor_THz": 35.0, "log10_of_the_rate_per_second": {"r²SCAN": -2.3, "HSE06": -2.3, "DD-PBE0": -2.7, "HISS": -3.5}, "range_in_decades": 1.3}}, "notes": ["At the saddle, a run in relaxed HSE06 failed."]}], "barriers_of_the_other_hops_that_were_found,_in_r²SCAN_at_the_lower_cutoff_eV": [2.38, 2.98], "notes": ["r²SCAN's search also met a minimum 0.24 eV under the start, with the defect 8.5 Å away and 5 of the atoms moved by over 0.5 Å."]}], "note_on_the_runs": "A run of rough relaxations has up to four, with the time of all and the steps of the longest.", "run_times": ["rough r²SCAN relaxations of a search, in our DFT code, 24 runs (169 atoms): 125 to 1,985 s each on 4 vCPUs (AMD EPYC, Intel Xeon).", "rough r²SCAN bands, with their saddles and descents, in our DFT code, 64 runs (169 atoms): 341 to 14,194 s each on 4 vCPUs (AMD EPYC, Intel Xeon).", "r²SCAN saddle search and single point, in our DFT code, 2 runs (169 atoms): 257 to 281 s each on 8 vCPUs (AMD EPYC).", "single points in HSE06, DD-PBE0, HISS, with the search for lower states, in our DFT code, 4 runs (169 atoms): 49 to 58 s each on one H100.", "HSE06 saddle search and single point, in our DFT code (169 atoms): 38 s on one H100.", "r²SCAN relaxation and single point, in our DFT code, 2 runs (169 atoms): 345 to 346 s each on 8 vCPUs (Intel Xeon).", "HSE06 relaxation and single point, in our DFT code, 2 runs (169 atoms): 25 to 28 s each on one H100.", "the whole cell's rough r²SCAN force constants, by finite differences, in our DFT code, 3 runs (169 atoms): 202 to 207 s each on one H100.", "single point with r²SCAN, then the RPA, in our DFT code, 2 runs (169 atoms): 353 to 363 s each on one H100."]}